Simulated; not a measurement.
{"material": "F-43m ZnS(110) on R-3m NaYS₂(10-14)", "family": "junctions of semiconductors and insulators", "design": {"substrate": "NaYS2", "film": "ZnS", "fit": 1}, "method": "One abrupt interface between two stoichiometric slabs in vacuum, at 0 K, with the film strained to the substrate. Indices are on the axes of each space group's standard setting. Each crystal was relaxed beforehand in r²SCAN+rVV10 in VASP. The learned potential PET-MAD ranked its faces and endings, and with D3 chose the arrangement, and but for magnetic metals and some other magnets set the film's thinning and inner displacements and each slab's far face, which DFT holds as they are. r²SCAN+rVV10 in our DFT code (PAW, 480 eV, dipole correction) relaxed up to 6 Å on each side of the interface, and the same atoms of each slab alone, for up to three pairs of endings. The values are those of the pair with the highest work of separation less the cost of its two cuts, which is the potential's less what the bare slabs gain in DFT. Band edges are those of the unstrained bulk crystals in HSE06, plus any spin–orbit shift from r²SCAN in VASP, lined up by the atoms' potentials in each slab's middle, and followed to the interface along any field there.", "check_against_measurements": {"summary": "The valence offsets were compared with published measurements on 103 pairs, whatever face was measured, and the conduction offsets on 40, many of them derived from measured gaps. They were 0.91 and 0.93 eV off (root mean square). Half of the valence offsets were within 0.38 eV, but 19 missed by over 1 eV, and the worst by 3.9 eV. Sorted afterwards, those with a face that is said to be made neutral by a partly filled plane, or with a warning of a field, did no better than predicting no change, and those with a gap of over 6 eV were about 1.2 eV off. The work and the dipole are unchecked. About a fifth of the library was added after this comparison: most of its magnets, ordered alloys and semimetals, every crystal of over 24 atoms, and those with Pr, Nd or a noble gas.", "properties": {"valence offset": {"bar": "missed, with a mean error in a change of 0.92 eV, against a bar of 0.35 and 1.76 for predicting no change", "least_change_taken_as_resolved": "0.95 eV"}, "conduction offset": {"bar": "missed, with a mean error in a change of 0.70 eV, against a bar of 0.35 and 1.42 for predicting no change", "least_change_taken_as_resolved": "0.95 eV"}}}, "known_limit": "Our DFT code often warns that a k-mesh, which is shifted off Γ, lacks the crystal's symmetry. For 107 bulk crystals with that warning, the HSE06 gaps were within 0.1 eV of VASP's. Its effect on the slabs is untested.", "warnings": ["Nothing tests how far the two crystals would react in time, or whether this interface could be grown. Other faces, endings or oxygen contents can give very different values."], "substrate": {"formula": "NaYS2", "space_group": "R-3m", "lattice_lengths_A": [3.959, 3.959, 19.667], "face": "(10-14)", "cells_in_the_ending": 1, "outer_planes_before_relaxing": "NaYS₂, NaYS₂ at 2.9 Å", "on_the_relaxed_bare_face": "each element's outermost atom lies at a depth of 0.0 Å for S, 0.1 Å for Na and 0.3 Å for Y", "hse06_gap_eV": 3.18, "r2scan_rvv10_gap_without_spin_orbit_coupling_eV": 2.63, "spin_orbit_coupling_included": true, "bare_ionisation_energy_eV": 5.78, "bare_electron_affinity_eV": 2.6}, "film": {"formula": "ZnS", "space_group": "F-43m", "lattice_lengths_A": [5.37, 5.37, 5.37], "face": "(110)", "cells_in_the_ending": 1, "outer_planes_before_relaxing": "ZnS, ZnS at 1.9 Å", "on_the_relaxed_bare_face": "each element's outermost atom lies at a depth of 0.0 Å for S and 0.5 Å for Zn", "note": "The lattice lengths are the unstrained crystal's, and the bare levels the strained film's.", "hse06_gap_eV": 3.4, "r2scan_rvv10_gap_without_spin_orbit_coupling_eV": 2.7, "spin_orbit_coupling_included": true, "bare_ionisation_energy_eV": 6.75, "bare_electron_affinity_eV": 3.34}, "fit": "3 cells of ZnS(110) on 2 of NaYS₂(10-14), with [1-10] along [1-210], in 63.3 Å² and 116 atoms; the film is strained by +4.2% and −0.8% in the plane and −0.6% along its normal", "values": {"valence_offset_eV": 0.54, "conduction_offset_eV": 0.76, "work_of_separation_J_per_m2": 0.74, "shortest_distance_across_A": 2.44, "interface_dipole_eV": 1.5, "alignment": "staggered (type II), with the lower conduction edge in NaYS₂ and the higher valence edge in ZnS"}, "standard_errors": {}, "definitions": {"valence_offset_eV": "The film's valence edge less the substrate's.", "conduction_offset_eV": "The film's conduction edge less the substrate's.", "work_of_separation_J_per_m2": "The energy to part the interface into two relaxed slabs, with the film still strained.", "shortest_distance_across_A": "The shortest distance between an atom of the substrate and one of the film.", "interface_dipole_eV": "How far joining raises the film's levels against the substrate's, from where a common vacuum level puts them."}, "search": ["the learned potential PET-MAD, with D3's dispersion, relaxed 32 placings, and has a work of separation of 0.79 J/m² for this one", "NaYS₂ ends, before relaxing and in one cell of its face, in NaYS₂, NaYS₂ at 2.9 Å", "ZnS ends, before relaxing and in one cell of its face, in ZnS, ZnS at 1.9 Å"], "other_endings": [], "bonding": "shortest distance across 2.44 Å (Zn–S, the film's atom first); contacts within 1.17 times their covalent radii and 0.7 Å of both atoms' shortest: Zn–S 4.7 per nm² at 2.44–2.58 Å, S–Na 1.6 per nm² at 2.63 Å, S–Y 3.2 per nm² at 2.69–2.76 Å", "structure": {"cell_A": [[3.959, 0.0, 0.0], [0.0, 15.984, 0.0], [0.0, 0.0, 50.4]], "symbols": "S Na Y S S Na Y S S Na Y S S Na Y S S Na Y S S Na Y S S Na Y S S Na Y S S Na Y S S Na Y S S Na Y S S Na Y S S Na Y S S Na Y S Zn S Zn S Zn S Zn S Zn S Zn S Zn S Zn S Zn S Zn S Zn S Zn S Zn S Zn S Zn S Zn S Zn S Zn S Zn S Zn S Zn S Zn S Zn S Zn S Zn S Zn S Zn S Zn S Zn S Zn S", "substrate_atoms": 56, "positions_from_the_learned_potential_A": [[1.98, 6.35, 6.92], [0.0, 4.25, 7.04], [0.0, 0.13, 7.2], [1.98, 2.05, 7.12], [0.0, 0.29, 9.84], [1.98, 6.17, 9.84], [1.98, 2.21, 9.85], [3.96, 4.09, 9.94], [1.98, 2.25, 12.61], [3.96, 0.15, 12.68], [3.96, 4.14, 12.68], [1.98, 6.04, 12.75], [3.96, 4.21, 15.42], [1.98, 2.11, 15.49], [1.98, 6.11, 15.49], [3.96, 0.01, 15.56], [1.98, 6.17, 18.23], [3.96, 4.07, 18.3], [3.96, 0.07, 18.3], [1.98, 1.97, 18.37], [0.0, 0.14, 21.11], [1.98, 6.07, 21.08], [1.98, 2.05, 21.2], [0.0, 3.93, 21.25], [1.98, 2.28, 24.05], [3.95, 15.66, 23.93], [0.0, 4.22, 23.99], [1.98, 6.11, 23.91], [1.98, 14.34, 6.92], [0.0, 12.24, 7.04], [0.0, 8.12, 7.2], [1.98, 10.04, 7.12], [0.0, 8.28, 9.84], [1.98, 14.16, 9.84], [1.98, 10.2, 9.85], [3.96, 12.08, 9.94], [1.98, 10.24, 12.61], [3.96, 8.14, 12.68], [3.96, 12.14, 12.68], [1.98, 14.03, 12.75], [3.96, 12.2, 15.42], [1.98, 10.1, 15.49], [1.98, 14.1, 15.49], [3.96, 8.0, 15.56], [1.98, 14.16, 18.23], [3.96, 12.06, 18.3], [3.96, 8.07, 18.3], [1.98, 9.96, 18.37], [0.0, 8.12, 20.98], [1.98, 13.95, 21.15], [1.98, 10.01, 21.06], [0.0, 11.92, 21.17], [1.98, 9.93, 23.71], [0.0, 8.03, 23.78], [0.0, 11.76, 23.9], [1.98, 13.59, 24.33], [0.0, 14.43, 42.96], [1.98, 13.44, 43.48], [1.99, 1.49, 41.57], [0.01, 0.2, 41.49], [0.01, 14.81, 39.59], [1.99, 13.51, 39.63], [1.99, 12.15, 37.73], [0.01, 0.2, 37.73], [0.01, 14.81, 35.84], [1.99, 13.52, 35.84], [1.99, 1.49, 33.95], [0.01, 0.2, 33.95], [0.01, 14.81, 32.07], [1.99, 13.52, 32.06], [1.99, 1.46, 30.22], [0.01, 0.24, 30.26], [0.01, 14.92, 28.34], [1.99, 13.67, 28.42], [1.98, 1.41, 26.46], [0.0, 0.26, 26.48], [0.0, 9.1, 42.96], [1.98, 8.11, 43.48], [1.99, 12.15, 41.57], [0.01, 10.86, 41.49], [0.01, 9.48, 39.59], [1.99, 8.18, 39.63], [1.99, 6.82, 37.73], [0.01, 10.86, 37.73], [0.01, 9.49, 35.84], [1.99, 8.19, 35.84], [1.99, 12.15, 33.95], [0.01, 10.86, 33.95], [0.01, 9.49, 32.07], [1.99, 8.19, 32.06], [1.99, 12.13, 30.17], [0.01, 10.8, 30.13], [0.01, 9.48, 28.15], [1.98, 8.13, 28.04], [1.98, 12.46, 26.49], [0.0, 11.15, 26.52], [0.0, 3.78, 42.96], [1.98, 2.78, 43.48], [1.99, 6.82, 41.57], [0.01, 5.53, 41.49], [0.01, 4.15, 39.59], [1.99, 2.85, 39.63], [1.99, 1.49, 37.73], [0.01, 5.53, 37.73], [0.01, 4.16, 35.84], [1.99, 2.87, 35.84], [1.99, 6.82, 33.95], [0.01, 5.53, 33.95], [0.01, 4.16, 32.07], [1.99, 2.87, 32.06], [1.99, 6.89, 30.09], [0.01, 5.59, 30.21], [0.01, 4.02, 28.52], [1.99, 2.81, 28.35], [1.98, 6.39, 26.38], [0.0, 5.21, 26.56]], "relaxed_positions_A": [[1.98, 6.35, 6.92], [0.0, 4.25, 7.04], [0.0, 0.13, 7.2], [1.98, 2.05, 7.12], [0.0, 0.29, 9.84], [1.98, 6.17, 9.84], [1.98, 2.21, 9.85], [3.96, 4.09, 9.94], [1.98, 2.25, 12.61], [3.96, 0.15, 12.68], [3.96, 4.14, 12.68], [1.98, 6.04, 12.75], [3.96, 4.21, 15.42], [1.98, 2.11, 15.49], [1.98, 6.11, 15.49], [3.96, 0.01, 15.56], [1.98, 6.17, 18.23], [3.96, 4.07, 18.3], [3.96, 0.07, 18.3], [1.98, 1.97, 18.37], [0.0, 0.14, 21.11], [1.98, 6.07, 21.08], [1.98, 2.06, 21.2], [0.0, 3.93, 21.26], [1.98, 2.29, 24.05], [3.95, 15.66, 23.92], [0.0, 4.22, 24.01], [1.98, 6.11, 23.9], [1.98, 14.34, 6.92], [0.0, 12.24, 7.04], [0.0, 8.12, 7.2], [1.98, 10.04, 7.12], [0.0, 8.28, 9.84], [1.98, 14.16, 9.84], [1.98, 10.2, 9.85], [3.96, 12.08, 9.94], [1.98, 10.24, 12.61], [3.96, 8.14, 12.68], [3.96, 12.14, 12.68], [1.98, 14.03, 12.75], [3.96, 12.2, 15.42], [1.98, 10.1, 15.49], [1.98, 14.1, 15.49], [3.96, 8.0, 15.56], [1.98, 14.16, 18.23], [3.96, 12.06, 18.3], [3.96, 8.07, 18.3], [1.98, 9.96, 18.37], [0.0, 8.12, 20.98], [1.98, 13.96, 21.15], [1.98, 10.01, 21.06], [0.0, 11.92, 21.17], [1.98, 9.93, 23.71], [0.0, 8.03, 23.79], [0.0, 11.76, 23.91], [1.98, 13.58, 24.34], [0.0, 14.43, 42.97], [1.98, 13.44, 43.49], [1.99, 1.49, 41.58], [0.01, 0.2, 41.5], [0.01, 14.8, 39.6], [1.99, 13.5, 39.64], [1.99, 12.15, 37.74], [0.01, 0.2, 37.74], [0.01, 14.81, 35.85], [1.98, 13.52, 35.85], [1.99, 1.49, 33.96], [0.01, 0.2, 33.96], [0.01, 14.81, 32.08], [1.98, 13.52, 32.07], [1.98, 1.45, 30.24], [0.01, 0.23, 30.26], [0.0, 14.92, 28.35], [1.98, 13.67, 28.42], [1.98, 1.42, 26.48], [0.0, 0.26, 26.48], [0.0, 9.1, 42.97], [1.98, 8.11, 43.49], [1.99, 12.14, 41.58], [0.01, 10.85, 41.5], [0.01, 9.48, 39.6], [1.99, 8.18, 39.64], [1.99, 6.82, 37.74], [0.01, 10.86, 37.74], [0.01, 9.48, 35.85], [1.98, 8.19, 35.85], [1.99, 12.15, 33.96], [0.01, 10.86, 33.96], [0.01, 9.48, 32.08], [1.98, 8.19, 32.07], [1.98, 12.13, 30.18], [0.01, 10.8, 30.13], [0.0, 9.48, 28.17], [1.98, 8.14, 28.04], [1.98, 12.45, 26.49], [0.0, 11.15, 26.52], [0.0, 3.77, 42.97], [1.98, 2.78, 43.49], [1.99, 6.82, 41.58], [0.01, 5.53, 41.5], [0.01, 4.15, 39.6], [1.99, 2.85, 39.64], [1.99, 1.49, 37.74], [0.01, 5.53, 37.74], [0.01, 4.15, 35.85], [1.98, 2.86, 35.85], [1.99, 6.82, 33.96], [0.01, 5.53, 33.96], [0.01, 4.15, 32.08], [1.98, 2.86, 32.07], [1.98, 6.89, 30.1], [0.01, 5.59, 30.22], [0.01, 4.02, 28.53], [1.98, 2.81, 28.37], [1.98, 6.39, 26.38], [0.0, 5.21, 26.58]], "largest_force_eV_per_A": 0.017}, "run_times": ["structure search with the learned potential PET-MAD and D3 (116 atoms): 138 s on 16 vCPUs (AMD EPYC).", "r²SCAN+rVV10 potentials and edges of a bulk crystal in our DFT code, 2 runs (2 to 4 atoms): 4 to 6 s each on 16 vCPUs (AMD EPYC).", "HSE06 band edges of a bulk crystal in our DFT code, 2 runs (2 to 4 atoms): 6 to 9 s each on 16 vCPUs (AMD EPYC, Intel Xeon).", "r²SCAN+rVV10 relaxation of a slab in our DFT code, 3 runs (56 to 116 atoms): 45 to 221 s each on 16 vCPUs (Intel Xeon).", "r²SCAN+rVV10 single point of a slab in our DFT code, 3 runs (56 to 116 atoms): 42 to 143 s each on 16 vCPUs (Intel Xeon)."]}